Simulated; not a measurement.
{"formula": "Ba4Rh3ZrO12", "space_group": "R-3m", "property": "altermagnetism and spin splitting", "method": {"name": "r²SCAN", "program": "dft", "known_error": "Its classing of a given order agreed with a second analysis for all 137 antiferromagnets in our tests, so it is as sure as the calculated order and structure."}, "notes": ["These values belong to the calculated collinear order, which may well not be the real one, and another order would have others.", "The remaining notes are on the crystal's structure and ground state.", "Without a U, r²SCAN can turn an insulating oxide or halide with moments into a metal.", "r²SCAN can give a metal moments that are too large, or that the real one lacks, and can choose the wrong order."], "caution": "The crystal's structure or ground state is in some doubt; see the notes after the results.", "values": {"is_altermagnet": false, "largest_spin_moment_within_a_sphere_μB": 0.41}, "structure": {"cell": {"a": 5.806, "c": 28.685}, "sites": [["Ba", "6c", 0, 0, 0.2134], ["Ba", "6c", 0, 0, 0.3711], ["Rh", "3a", 0, 0, 0], ["Rh", "6c", 0, 0, 0.0869], ["Zr", "3b", 0, 0, 0.5], ["O", "18h", 0.1569, 0.8431, 0.9569], ["O", "18h", 0.1635, 0.8365, 0.1255]], "relaxed_in": "r²SCAN", "starting_structure": "a guess, made by putting other elements into another crystal's structure, and relaxing or resizing it with learned potentials"}, "ground_state": {"method": "r²SCAN", "program": "dft", "energy_above_hull_meV_per_atom": 0, "magnetic_order": "antiferromagnetic"}, "notes_on_the_results": {"notes": ["In the calculated order, spins are opposed in all of the Rh2–Rh2 pairs at 4.98 Å and in none at 5.67 Å. An element's sites are numbered as they come in the structure. The real crystal's pattern can be another.", "It isn't an altermagnet, since a translation takes one spin's atoms to the other's, which makes the two spins' bands the same at every k-point. None of the orders that were searched is one.", "The remaining notes are on the crystal's structure and ground state.", "The ground state's Fermi level lies about 0.4 eV below a gap of about 1.8 eV, with 6 holes between them for every 40 atoms.", "The ground state leaves out spin–orbit coupling, which is strong on Rh, and can change or remove the moments, and with them the order and any gap."]}}